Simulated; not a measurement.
{"formula": "LaY7O12", "space_group": "I2_12_12_1", "property": "core-level binding energy in X-ray photoemission", "of": {"line": "La 3d5/2"}, "method": {"name": "HSE06 without the valence electrons' spin–orbit coupling, with a core electron taken out of one atom in a supercell of 40 atoms, and the valence electrons relaxed (ΔSCF)", "program": "dft", "known_error": "In our tests without moments, this calculation in HSE06 put 15 measured lines of elements past Ti too low by 0.4 to 2.8 eV, so only differences between one element's crystals should be set against measurements."}, "notes": ["The hole leaves the supercell charged. The DFT code adds 0.65 eV for its periodic images, with the electrons' permittivity of 3.8 that it gives in r²SCAN.", "Counted from the valence band's top, an energy tells as much of that top as of the atom's charge, and a spectrum that is counted from the Fermi level would lie higher.", "A real line of La is often split, since a hole can change the filling of the f shell or couple to it, and this gives only one energy for it.", "The energies are the calculation's own, with no measured line to set their scale. In the supercell, the DFT code's search for a lower state of the electrons was off. Satellites, vibrations and surfaces are left out.", "The remaining notes are on the crystal's structure and ground state.", "The gap in r²SCAN is typically 20 to 30% too narrow, by our tests."], "structure": {"cell": {"a": 10.697, "b": 10.707, "c": 10.721}, "sites": [["La", "4c", 0, 0.25, 0.2214], ["Y", "4a", 0.2852, 0, 0.25], ["Y", "4a", 0.7786, 0, 0.25], ["Y", "4b", 0.25, 0.214, 0], ["Y", "4b", 0.25, 0.7178, 0], ["Y", "4c", 0, 0.25, 0.7172], ["Y", "8d", 0.0025, 0.4989, 0.9955], ["O", "8d", 0.0977, 0.141, 0.869], ["O", "8d", 0.104, 0.3658, 0.3765], ["O", "8d", 0.1289, 0.4001, 0.6432], ["O", "8d", 0.1335, 0.0897, 0.134], ["O", "8d", 0.1394, 0.1305, 0.5988], ["O", "8d", 0.146, 0.3711, 0.0971]], "relaxed_in": "r²SCAN", "starting_structure": "a guess, made by putting other elements into another crystal's structure, and relaxing or resizing it with learned potentials"}, "values": {"binding_energy_from_the_valence_band_top_eV": 826.39, "counted_from": "the valence band's top"}, "ground_state": {"method": "r²SCAN", "program": "dft", "energy_above_hull_meV_per_atom": 13, "magnetic_order": "none"}, "notes_on_the_results": {"notes": ["The same calculation in plain r²SCAN gives 828.88 eV. Part of that difference is the core's own, and alike in all of the element's crystals."]}, "run_times": {"this_property": ["HSE06 single point (40 atoms, 2×2×2 k-mesh): 31 s on 16 vCPUs (AMD EPYC).", "r²SCAN DFPT permittivity and Born charges with their ground state (40 atoms, 3×3×3 k-mesh, further k-points of its own for the field's response): 55 s on 16 vCPUs (AMD EPYC).", "pydefect, image-charge correction: 2 s on 4 vCPUs (AMD EPYC).", "HSE06 ΔSCF core-level binding energy from a ground state and a spin-polarised core-hole run (40 atoms, 2×2×2 k-mesh): 26 min on 16 vCPUs (AMD EPYC).", "r²SCAN single point (40 atoms, 2×2×2 k-mesh): 16 s on 4 vCPUs (AMD EPYC).", "r²SCAN ΔSCF core-level binding energy from a ground state and a spin-polarised core-hole run (40 atoms, 2×2×2 k-mesh): 38 s on 16 vCPUs (AMD EPYC).", "Together these used 7.6 vCPU-hours."]}}